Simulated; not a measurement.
{"formula": "Zr5ZnSi3", "space_group": "P6_3/mcm", "property": "plasma frequency and Fermi velocity", "method": {"name": "r²SCAN", "program": "The DFT code and BoltzTraP2 26.3.1", "known_error": "In our tests on 28 metals, its plasma frequencies missed the measured ones by 13% in the median and were mostly too high, most of all in the magnets Fe and FeSn, at 1.7 and 2.6 times the measured."}, "notes": ["BoltzTraP2 interpolated the bands from 2300 irreducible k-points. The sums over the Fermi surface are at 300 K, without spin–orbit coupling. The plasma frequency is Drude's, unscreened. All electrons are taken to have one mean free path λ, which isn't calculated. Correlations that make electrons heavier are left out."], "structure": {"cell": {"a": 8.203, "c": 5.669}, "sites": [["Zr", "4d", "1/3", "2/3", 0], ["Zr", "6g", 0.2798, 0, 0.25], ["Zn", "2b", 0, 0, 0], ["Si", "6g", 0.6208, 0, 0.25]], "relaxed_in": "r²SCAN", "starting_structure": "a guess, made by putting other elements into another crystal's structure, and relaxing or resizing it with learned potentials"}, "values": {"plasma_frequency_eV": 2.97, "rms_fermi_velocity_1e5_m_per_s": 2.79, "resistivity_times_mean_free_path_1e-16_ohm_m2": 17.7, "lowest_plasma_frequency_eV": 1.99, "highest_plasma_frequency_eV": 4.31, "resistivity_times_mean_free_path_along_best_axis_1e-16_ohm_m2": 9.38, "resistivity_times_mean_free_path_along_worst_axis_1e-16_ohm_m2": 31.7}, "ground_state": {"method": "r²SCAN", "program": "dft", "energy_above_hull_meV_per_atom": 99, "magnetic_order": "none"}, "notes_on_the_results": {"notes": ["The plasma frequency is 1.99 eV in the ab plane and 4.31 along c, with a root mean square of 2.97. On their own k-mesh, these sums have 0.80 states per eV and atom at the Fermi level.", "The resistivity times λ is 31.7 × 10⁻¹⁶ Ω m² in the ab plane and 9.38 along c, with a harmonic mean of 17.7."]}, "run_times": {"this_property": ["r²SCAN single point with band energies, 12 runs (18 atoms, 175 k-points): from 13 s (bands at 35 k-points) to 97 s (bands at 1,150 k-points) on 16 vCPUs (Intel Xeon), summing to 9.8 min.", "BoltzTraP2, band interpolation and Boltzmann transport, 6 runs (18 atoms): from 2 s (9 bands, 70 irreducible k-points) to 48 s (10 bands, 2,300 irreducible k-points) on 4 vCPUs (Intel Xeon), summing to 70 s.", "Together these used 2.7 vCPU-hours."]}}